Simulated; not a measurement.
{"material": "Fm-3m PtSn₂(110) on F-43m ScPdSb(110)", "family": "metals on semiconductors and insulators", "design": {"substrate": "ScPdSb", "film": "PtSn2", "fit": 1}, "method": "One abrupt interface between two stoichiometric slabs in vacuum, at 0 K, with the film strained to the substrate. Indices are on the axes of each space group's standard setting. Each crystal was relaxed beforehand in r²SCAN+rVV10 in VASP. The learned potential PET-MAD ranked its faces and endings, and with D3 chose the arrangement, and but for magnetic metals and some other magnets set the film's thinning and inner displacements and each slab's far face, which DFT holds as they are. r²SCAN+rVV10 in our DFT code (PAW, 480 eV, dipole correction) relaxed up to 6 Å on each side of the interface, and the same atoms of each slab alone, for up to three pairs of endings. The values are those of the pair with the highest work of separation less the cost of its two cuts, which is the potential's less what the bare slabs gain in DFT. Band edges are those of the unstrained bulk crystals in HSE06, plus any spin–orbit shift from r²SCAN in VASP, lined up by the atoms' potentials in each slab's middle, and followed to the interface along any field there.", "check_against_measurements": {"summary": "The barriers were compared with published measurements on 249 pairs, whatever face was measured and with a pair's two barriers related by its measured gap, and were 0.45 eV off for electrons and 0.53 for holes (root mean square), with the largest misses on wide gaps. Their differences between two substrates under one metal beat predicting none, though for electrons only narrowly without the gaps of over 5 eV, but those between two metals on one substrate didn't: they were 0.44 eV off against 0.38, though 70% of those measured at 0.2 eV or more had the right sign. The works were compared with those of 62 pairs, mostly from liquid drops on ceramics or glass and then raised by 28% (the median by which the solid metals' calculated surface energies exceed their liquids' measured surface tensions), and were 0.76 J/m² too high on average, most of all on nitrides, SiC and diamond, and their differences were worse than predicting none (1.04 against 0.54 J/m²). The dipole is unchecked. Where two metals' barriers were calculated to differ by 0.65 eV or more, the measured difference was typically a third of that, so a ranking of metals is the calculation's, and may not hold in real contacts. The 25 electron barriers that were calculated at 0.6 eV or less, with 1.5 eV or more for holes, were 0.5 eV too low on average. About a fifth of the library was added after this comparison: most of its magnets, ordered alloys and semimetals, every crystal of over 24 atoms, and those with Pr, Nd or a noble gas. Eleven electron barriers with those metals, seven of them Cr's, were then 0.77 eV off, or 0.43 without Cr on BN, which was 2.2 eV too low. Three more were stopped unfinished.", "properties": {"electron barrier": {"bar": "missed, with an error in a change of substrate of 0.63 eV, against a bar of 0.40 and 1.31 for predicting no change", "least_change_taken_as_resolved": "0.65 eV"}, "hole barrier": {"bar": "missed, with an error in a change of substrate of 0.80 eV, against a bar of 0.40 and 1.71 for predicting no change", "least_change_taken_as_resolved": "0.8 eV"}}, "failed": {"a barrier's change between two metals on one substrate": "an error of 0.44 eV, against a bar of 0.40 and 0.38 for predicting no change", "work of separation": "an error in a change of 1.04 J/m², against a bar of 0.45 and 0.54 for predicting no change"}}, "known_limit": "Against measurements of liquid metals on crystals with a gap, this method's works of separation did worse than predicting no change. They are those of ideal, clean faces, and can be many times the measured ones, above all on diamond, SiC and nitrides. Our DFT code often warns that a k-mesh, which is shifted off Γ, lacks the crystal's symmetry. For 107 bulk crystals with that warning, the HSE06 gaps were within 0.1 eV of VASP's. Its effect on the slabs is untested.", "warnings": ["Nothing tests how far the two crystals would react in time, or whether this interface could be grown. Other faces, endings or oxygen contents can give very different values."], "substrate": {"formula": "ScPdSb", "space_group": "F-43m", "lattice_lengths_A": [6.328, 6.328, 6.328], "face": "(110)", "cells_in_the_ending": 1, "outer_planes_before_relaxing": "ScPdSb, ScPdSb at 2.2 Å", "on_the_relaxed_bare_face": "each element's outermost atom lies at a depth of 0.0 Å for Sb, 0.3 Å for Sc and 0.3 Å for Pd", "hse06_gap_eV": 0.4, "r2scan_rvv10_gap_without_spin_orbit_coupling_eV": 0.33, "spin_orbit_coupling_included": true, "bare_ionisation_energy_eV": 3.98, "bare_electron_affinity_eV": 3.58}, "film": {"formula": "PtSn2", "space_group": "Fm-3m", "lattice_lengths_A": [6.455, 6.455, 6.455], "face": "(110)", "cells_in_the_ending": 1, "outer_planes_before_relaxing": "PtSn₂, PtSn₂ at 2.3 Å", "on_the_relaxed_bare_face": "each element's outermost atom lies at a depth of 0.0 Å for Sn and 0.3 Å for Pt", "note": "The lattice lengths are the unstrained crystal's, and the bare levels the strained film's.", "bare_work_function_eV": 4.43}, "fit": "1 cell of PtSn₂(110) on 1 of ScPdSb(110), with [1-10] along [1-10], in 28.3 Å² and 48 atoms; the film is strained by −2.0% and −2.0% in the plane and +2.5% along its normal", "values": {"electron_barrier_eV": 0.32, "hole_barrier_eV": 0.08, "work_of_separation_J_per_m2": 2.04, "shortest_distance_across_A": 2.75, "interface_dipole_eV": 0.53}, "standard_errors": {}, "definitions": {"electron_barrier_eV": "The substrate's conduction edge less the Fermi level.", "hole_barrier_eV": "The Fermi level less the substrate's valence edge.", "work_of_separation_J_per_m2": "The energy to part the interface into two relaxed slabs, with the film still strained.", "shortest_distance_across_A": "The shortest distance between an atom of the substrate and one of the film.", "interface_dipole_eV": "How far joining raises the film's levels against the substrate's, from where a common vacuum level puts them."}, "search": ["the learned potential PET-MAD, with D3's dispersion, relaxed 32 placings, and has a work of separation of 2.24 J/m² for this one", "ScPdSb ends, before relaxing and in one cell of its face, in ScPdSb, ScPdSb at 2.2 Å", "PtSn₂ ends, before relaxing and in one cell of its face, in PtSn₂, PtSn₂ at 2.3 Å"], "other_endings": [], "bonding": "shortest distance across 2.75 Å (Sn–Pd, the film's atom first); contacts within 1.17 times their covalent radii and 0.7 Å of both atoms' shortest: Sn–Pd 7.1 per nm² at 2.75–2.76 Å, Pt–Sb 3.5 per nm² at 2.77 Å, Pt–Sc 3.5 per nm² at 2.81 Å, Sn–Sc 7.1 per nm² at 3.15 Å", "structure": {"cell_A": [[4.475, 0.0, 0.0], [0.0, 6.328, 0.0], [0.0, 0.0, 48.0]], "symbols": "Sc Pd Sb Sc Pd Sb Sc Pd Sb Sc Pd Sb Sc Pd Sb Sc Pd Sb Sc Pd Sb Sc Pd Sb Sc Pd Sb Sc Pd Sb Pt Sn Sn Pt Sn Sn Pt Sn Sn Pt Sn Sn Pt Sn Sn Pt Sn Sn", "substrate_atoms": 30, "positions_from_the_learned_potential_A": [[2.24, 3.11, 7.13], [0.01, 1.5, 7.11], [2.25, 6.23, 6.85], [0.0, 6.32, 9.21], [2.24, 4.74, 9.27], [0.0, 3.17, 9.23], [2.24, 3.16, 11.47], [0.0, 1.58, 11.47], [2.24, 0.0, 11.47], [0.0, 0.0, 13.71], [2.24, 4.75, 13.71], [0.0, 3.16, 13.71], [2.24, 3.16, 15.95], [0.0, 1.58, 15.95], [2.24, 0.0, 15.95], [0.0, 0.0, 18.19], [2.24, 4.75, 18.19], [0.0, 3.16, 18.19], [2.24, 3.16, 20.42], [0.0, 1.58, 20.42], [2.24, 0.0, 20.42], [0.0, 6.32, 22.64], [2.23, 4.75, 22.66], [4.47, 3.16, 22.64], [2.24, 3.16, 24.86], [4.47, 1.57, 24.86], [2.23, 6.32, 24.89], [4.47, 0.06, 27.13], [2.23, 4.79, 27.17], [4.47, 3.2, 27.03], [2.23, 5.07, 40.89], [4.47, 3.43, 41.15], [4.47, 0.37, 41.14], [4.47, 1.9, 38.65], [2.24, 0.32, 38.74], [2.24, 3.49, 38.74], [2.24, 5.07, 36.4], [4.47, 3.46, 36.4], [4.47, 0.35, 36.4], [4.47, 1.9, 34.06], [2.24, 0.3, 34.06], [2.24, 3.51, 34.06], [2.24, 5.08, 31.74], [4.47, 3.45, 31.74], [4.47, 0.32, 31.72], [4.47, 1.74, 29.4], [2.23, 0.14, 29.32], [2.24, 3.35, 29.51]], "relaxed_positions_A": [[2.24, 3.11, 7.13], [0.01, 1.5, 7.11], [2.25, 6.23, 6.85], [0.0, 6.32, 9.21], [2.24, 4.74, 9.27], [0.0, 3.17, 9.23], [2.24, 3.16, 11.47], [0.0, 1.58, 11.47], [2.24, 0.0, 11.47], [0.0, 0.0, 13.71], [2.24, 4.75, 13.71], [0.0, 3.16, 13.71], [2.24, 3.16, 15.95], [0.0, 1.58, 15.95], [2.24, 0.0, 15.95], [0.0, 0.0, 18.19], [2.24, 4.75, 18.19], [0.0, 3.16, 18.19], [2.24, 3.16, 20.42], [0.0, 1.58, 20.42], [2.24, 0.0, 20.42], [-0.0, 6.32, 22.65], [2.24, 4.74, 22.66], [4.47, 3.16, 22.65], [2.24, 3.16, 24.88], [4.47, 1.56, 24.86], [2.24, 6.32, 24.9], [4.47, 0.06, 27.14], [2.24, 4.79, 27.18], [4.47, 3.19, 27.03], [2.23, 5.09, 40.95], [4.47, 3.45, 41.21], [4.47, 0.39, 41.2], [4.47, 1.92, 38.71], [2.23, 0.34, 38.8], [2.23, 3.5, 38.8], [2.24, 5.08, 36.46], [4.47, 3.48, 36.46], [4.47, 0.36, 36.45], [4.47, 1.92, 34.12], [2.24, 0.31, 34.12], [2.24, 3.53, 34.11], [2.24, 5.12, 31.84], [4.47, 3.47, 31.77], [4.47, 0.37, 31.75], [4.47, 1.74, 29.39], [2.24, 0.15, 29.36], [2.24, 3.38, 29.53]], "largest_force_eV_per_A": 0.007}, "run_times": ["structure search with the learned potential PET-MAD and D3 (48 atoms): 108 s on 16 vCPUs (AMD EPYC).", "r²SCAN+rVV10 potentials and edges of a bulk crystal in our DFT code (3 atoms): 10 s on 16 vCPUs (Intel Xeon).", "HSE06 band edges of a bulk crystal in our DFT code (3 atoms): 9 s on 16 vCPUs (AMD EPYC).", "r²SCAN+rVV10 relaxation of a slab in our DFT code, 3 runs (18 to 48 atoms): 37 to 143 s each on 16 vCPUs (AMD EPYC, Intel Xeon).", "r²SCAN+rVV10 single point of a slab in our DFT code, 3 runs (18 to 48 atoms): 16 to 140 s each on 16 vCPUs (AMD EPYC, Intel Xeon)."]}